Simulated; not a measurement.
{"formula": "CuPSe3", "space_group": "P4_2/mnm", "property": "effective masses", "method": {"name": "r²SCAN without spin–orbit coupling or phonons, as the bare bands' conductivity masses, averaged over each edge's carriers at 300 K", "program": "The DFT code and BoltzTraP2 26.3.1"}, "notes": ["A carrier's mass is the harmonic mean over directions.", "The distance to the next band is the least at one k-point, among the states within 0.1 eV of the edge.", "Coordinates of k are in the reciprocal axes of the conventional cell.", "The remaining notes are on the crystal's structure and ground state.", "r²SCAN puts Cu's and Ag's filled d levels too high, so such a compound's gap is typically 0.6 to 1.1 eV too narrow, and can close."], "caution": "Some of these results are doubtful; see the notes after them.", "structure": {"cell": {"a": 5.568, "c": 15.898}, "sites": [["Cu", "4d", 0, 0.5, 0.25], ["P", "4e", 0, 0, 0.096], ["Se", "4f", 0.2159, 0.2159, 0], ["Se", "8j", 0.2564, 0.2564, 0.3359]], "relaxed_in": "r²SCAN", "starting_structure": "a guess, made by putting other elements into another crystal's structure, and relaxing or resizing it with learned potentials"}, "values": {"electron_mass_mₑ": 2.3, "electron_masses_by_direction_mₑ": {"in the ab plane": 1.7, "along c": 7.1}, "electron_density_of_states_mass_mₑ": 3.0, "effective_density_of_conduction_states_at_300_K_per_cm3": 1.3e+20, "conduction_bottom_at": "near k = (0, 0, 0.33)", "distance_to_the_next_conduction_band_eV": 0.0, "hole_mass_mₑ": 1.6, "hole_masses_by_direction_mₑ": {"in the ab plane": 1.1, "along c": 6.2}, "hole_density_of_states_mass_mₑ": 3.8, "effective_density_of_valence_states_at_300_K_per_cm3": 1.8e+20, "valence_top_at": "near k = (0.38, 0.38, 0)", "distance_to_the_next_valence_band_eV": 0.0}, "ground_state": {"method": "r²SCAN", "program": "dft", "energy_above_hull_meV_per_atom": 8, "magnetic_order": "none"}, "notes_on_the_results": {"notes": ["HSE06 puts the conduction bottom at Γ, so the electrons' masses may differ from these.", "The gap of these bands, 0.79 eV, is well under HSE06's with spin–orbit coupling, 1.47, so their edges may be other states than the real ones, or have other shapes."], "on_the_method": {"known_error": "These bands' gap is far from HSE06's, which our tests don't cover, and a light band's mass can then be off by a factor of two or more."}}, "run_times": {"this_property": ["r²SCAN single point with band energies, 6 runs (20 atoms, 50 k-points): from 11 s (bands at 24 k-points) to 95 s (bands at 320 k-points) on 16 vCPUs (AMD EPYC), summing to 5.4 min.", "r²SCAN single point with band energies (20 atoms, 50 k-points, bands at 2 k-points): 22 s on 4 vCPUs (AMD EPYC).", "BoltzTraP2, band interpolation and Boltzmann transport (20 atoms, 12 bands, 458 irreducible k-points): 10 s on 4 vCPUs (Intel Xeon).", "Together these used 88 vCPU-minutes."]}}